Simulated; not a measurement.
{"material": "Im-3m Nb(110) on P-3m1 GeSb₄Te₇(0001)", "family": "metals on semiconductors and insulators", "design": {"substrate": "GeSb4Te7", "film": "Nb", "fit": 1}, "method": "Our DFT code. r²SCAN+rVV10 with PAW at 480 eV and a dipole correction, on two stoichiometric slabs that meet at one interface, in vacuum. A metal's slab is about 12 Å thick, and another's about 18 to 22 Å, or less in the densest crystals. The learned potential PET-MAD, with D3, thins the strained film, relaxes each slab's far face, and searches the placings of a few stored endings. It moves a magnetic metal, and some other magnets, only as a whole, and those thin as a usual metal does. For up to three pairs of endings, DFT then relaxes up to 6 Å on each side of the interface, with the rest of the film rigid, and the same atoms of each slab alone. The values are those of the pair with the highest work of separation less the cost of its two cuts, which is the potential's less what the bare slabs gain in DFT. Band edges are the unstrained bulk crystals' in HSE06, plus spin–orbit shifts from r²SCAN in VASP where an element is as heavy as Cu (in a magnet, only with Se, Br, Te or I). They are lined up by the atoms' potentials in each slab's middle, and followed to the interface along any field there. Where a metal's carriers enter r²SCAN's own bands, they are read just behind the relaxed atoms. The crystals were relaxed once beforehand in VASP's r²SCAN+rVV10, and PET-MAD ranked their faces.", "check_against_measurements": {"summary": "The barriers were compared with published measurements on 249 pairs, whatever face was measured and with a pair's two barriers related by its measured gap, and were 0.45 eV off for electrons and 0.53 for holes (root mean square), with the largest misses on wide gaps. Their differences between two substrates under one metal beat predicting none, though for electrons only narrowly without the gaps of over 5 eV, but those between two metals on one substrate didn't: they were 0.44 eV off against 0.38, though 70% of those measured at 0.2 eV or more had the right sign. The works were compared with those of 62 pairs, mostly from liquid drops on ceramics or glass and then raised by 28% (the median by which the solid metals' calculated surface energies exceed their liquids' measured surface tensions), and were 0.76 J/m² too high on average, most of all on nitrides, SiC and diamond, and their differences were worse than predicting none (1.04 against 0.54 J/m²). The dipole is unchecked. Where two metals' barriers were calculated to differ by 0.65 eV or more, the measured difference was typically a third of that, so a ranking of metals is the calculation's, and may not hold in real contacts. The 25 electron barriers that were calculated at 0.6 eV or less, with 1.5 eV or more for holes, were 0.5 eV too low on average. About a fifth of the library was added after this comparison: most of its magnets, ordered alloys and semimetals, every crystal of over 24 atoms, and those with Pr, Nd or a noble gas. Eleven electron barriers with those metals, seven of them Cr's, were then 0.77 eV off, or 0.43 without Cr on BN, which was 2.2 eV too low. Three more were stopped unfinished.", "properties": {"electron barrier": {"bar": "missed, with an error in a change of substrate of 0.63 eV, against a bar of 0.40 and 1.31 for predicting no change", "least_change_taken_as_resolved": "0.65 eV"}, "hole barrier": {"bar": "missed, with an error in a change of substrate of 0.80 eV, against a bar of 0.40 and 1.71 for predicting no change", "least_change_taken_as_resolved": "0.8 eV"}}, "failed": {"a barrier's change between two metals on one substrate": "an error of 0.44 eV, against a bar of 0.40 and 0.38 for predicting no change", "work of separation": "an error in a change of 1.04 J/m², against a bar of 0.45 and 0.54 for predicting no change"}}, "known_limit": "Against measurements of liquid metals on crystals with a gap, this method's works of separation did worse than predicting no change. They are those of ideal, clean faces, and can be many times the measured ones, above all on diamond, SiC and nitrides.", "no_result": "The band edges of bulk GeSb₄Te₇ couldn't be calculated, so no DFT was run on the interface. The electrons did not reach self-consistency.", "run_times": ["structure search with the learned potential PET-MAD and D3 (88 atoms): 154 s on 16 vCPUs (AMD EPYC).", "r²SCAN+rVV10 potentials and edges of a bulk crystal in our DFT code (12 atoms): 17 s on 16 vCPUs (AMD EPYC).", "HSE06 band edges of a bulk crystal in our DFT code (12 atoms): 36 s on 16 vCPUs (AMD EPYC).", "a step, with no result: 393 s on 16 vCPUs (AMD EPYC)."]}